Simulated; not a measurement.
{"series": "Na in silicides, between the sites", "what_changes": "the host", "about": "These values are gathered from the members' own records, and the series may have further members that aren't given here. A pair of members is compared in the methods that have both. The methods disagree on it if two put it in opposite orders, each by more than any stated margin, and it's otherwise too close to tell if one is within that margin. Signs are counted likewise. A percentage is null where the mean size is within the margin. Agreement between methods doesn't show that they're right.", "quantities": [{"quantity": "the solution energy from the guest's element, in eV", "methods_and_checks": [{"for": ["Ti₅Si₃", "CoSi₂", "NiSi", "NiSi₂", "Ni₂Si", "Ni₃Si", "ZrSi₂", "NbSi₂", "MoSi₂", "Mo₃Si", "CsCl-type RuSi", "RhSi", "Pd₂Si", "TaSi₂", "WSi₂", "IrSi"], "about": "Calculated in the DFT code at 0 K, at r²SCAN's structures, which began from a learned potential's search. The other methods are single points. These solution energies haven't been checked against measurements."}, {"for": ["VSi₂", "CoSi"], "about": "The other methods are single points. These solution energies haven't been checked against measurements."}], "members": [{"member": "Ti₅Si₃", "r²SCAN": 3.71, "PBEsol": 3.65, "RPBE": 3.71, "optB86b-vdW": 3.51}, {"member": "VSi₂"}, {"member": "CoSi"}, {"member": "CoSi₂", "r²SCAN": 3.03, "PBEsol": 2.99, "RPBE": 3.08, "optB86b-vdW": 2.85}, {"member": "NiSi", "note": "In its lowest form the guest has taken a host atom's site, and pushed that atom out.", "r²SCAN": 4.05, "PBEsol": 4.21, "RPBE": 3.92, "optB86b-vdW": 3.88}, {"member": "NiSi₂", "r²SCAN": 3.48, "PBEsol": 3.24, "RPBE": 3.19, "optB86b-vdW": 2.99}, {"member": "Ni₂Si", "note": "In its lowest form the guest has taken a host atom's site, and pushed that atom out. Its own record lists a doubt.", "r²SCAN": 5.33, "PBEsol": 5.64, "RPBE": 4.93, "optB86b-vdW": 5.04}, {"member": "Ni₃Si", "note": "In its lowest form the guest has taken a host atom's site, and pushed that atom out.", "r²SCAN": 6.2, "PBEsol": 6.27, "RPBE": 5.57, "optB86b-vdW": 5.64}, {"member": "ZrSi₂", "note": "In its lowest form the guest has taken a host atom's site, and pushed that atom out.", "r²SCAN": 4.27, "PBEsol": 4.49, "RPBE": 4.41, "optB86b-vdW": 4.38}, {"member": "NbSi₂", "note": "In its lowest form the guest has taken a host atom's site, and pushed that atom out.", "r²SCAN": 5.97, "PBEsol": 6.28, "RPBE": 6.1, "optB86b-vdW": 5.88}, {"member": "MoSi₂", "note": "In its lowest form the guest has taken a host atom's site, and pushed that atom out. Its own record lists a doubt.", "r²SCAN": 7.44, "PBEsol": 7.63, "RPBE": 7.42, "optB86b-vdW": 7.14}, {"member": "Mo₃Si", "r²SCAN": 9.62, "PBEsol": 9.63, "RPBE": 9.44, "optB86b-vdW": 9.29}, {"member": "CsCl-type RuSi", "note": "In its lowest form the guest has taken a host atom's site, and pushed that atom out.", "r²SCAN": 7.45, "PBEsol": 7.83, "RPBE": 7.19, "optB86b-vdW": 7.1}, {"member": "RhSi", "note": "In its lowest form the guest has taken a host atom's site, and pushed that atom out.", "r²SCAN": 4.39, "PBEsol": 4.66, "RPBE": 4.39, "optB86b-vdW": 4.35}, {"member": "Pd₂Si", "r²SCAN": 1.04, "PBEsol": 1.52, "RPBE": 1.1, "optB86b-vdW": 1.26}, {"member": "TaSi₂", "note": "In its lowest form the guest has taken a host atom's site, and pushed that atom out.", "r²SCAN": 6.74, "PBEsol": 6.91, "RPBE": 6.73, "optB86b-vdW": 6.51}, {"member": "WSi₂", "note": "In its lowest form the guest has taken a host atom's site, and pushed that atom out. Its own record lists a doubt.", "r²SCAN": 8.14, "PBEsol": 8.24, "RPBE": 8.06, "optB86b-vdW": 7.77}, {"member": "IrSi", "note": "In its lowest form the guest has taken a host atom's site, and pushed that atom out.", "r²SCAN": 3.15, "PBEsol": 3.44, "RPBE": 3.13, "optB86b-vdW": 3.01}]}, {"quantity": "the migration barrier as an interstitial, along the easiest direction, in eV", "methods_and_checks": [{"for": ["Ti₅Si₃", "CoSi₂", "NiSi", "NiSi₂", "Ni₂Si", "Ni₃Si", "ZrSi₂", "NbSi₂", "MoSi₂", "Mo₃Si", "CsCl-type RuSi", "RhSi", "Pd₂Si", "TaSi₂", "WSi₂", "IrSi"], "about": "Calculated in the DFT code at 0 K, at r²SCAN's structures, which began from a learned potential's search. The other methods are single points. Interstitials' barriers in compounds haven't been checked against measurements."}, {"for": ["VSi₂", "CoSi"], "about": "The other methods are single points. Interstitials' barriers in compounds haven't been checked against measurements."}], "members": [{"member": "Ti₅Si₃", "r²SCAN": 0.62, "PBEsol": 0.66, "RPBE": 0.69, "optB86b-vdW": 0.66}, {"member": "VSi₂"}, {"member": "CoSi"}, {"member": "CoSi₂", "r²SCAN": 2.39, "PBEsol": 2.4, "RPBE": 2.17, "optB86b-vdW": 2.29}, {"member": "NiSi", "note": "In its lowest form the guest has taken a host atom's site, and pushed that atom out.", "r²SCAN": 1.86, "PBEsol": 1.84, "RPBE": 1.79, "optB86b-vdW": 1.97}, {"member": "NiSi₂", "r²SCAN": 2.31, "PBEsol": 2.14, "RPBE": 1.95, "optB86b-vdW": 2.14}, {"member": "Ni₂Si", "note": "In its lowest form the guest has taken a host atom's site, and pushed that atom out. Its own record lists a doubt.", "r²SCAN": 1.4, "PBEsol": 1.28, "RPBE": 1.28, "optB86b-vdW": 1.26}, {"member": "Ni₃Si", "note": "In its lowest form the guest has taken a host atom's site, and pushed that atom out.", "r²SCAN": 1.67, "PBEsol": 1.64, "RPBE": 1.56, "optB86b-vdW": 1.58}, {"member": "ZrSi₂", "note": "In its lowest form the guest has taken a host atom's site, and pushed that atom out.", "r²SCAN": 1.1, "PBEsol": 1.07, "RPBE": 0.99, "optB86b-vdW": 0.99}, {"member": "NbSi₂", "note": "In its lowest form the guest has taken a host atom's site, and pushed that atom out.", "r²SCAN": 0.68, "PBEsol": 0.67, "RPBE": 0.59, "optB86b-vdW": 0.64}, {"member": "MoSi₂", "note": "In its lowest form the guest has taken a host atom's site, and pushed that atom out. Its own record lists a doubt.", "r²SCAN": 2.03, "PBEsol": 2.14, "RPBE": 1.92, "optB86b-vdW": 1.99}, {"member": "Mo₃Si", "r²SCAN": 0.55, "PBEsol": 0.55, "RPBE": 0.51, "optB86b-vdW": 0.53}, {"member": "CsCl-type RuSi", "note": "In its lowest form the guest has taken a host atom's site, and pushed that atom out.", "r²SCAN": 3.23, "PBEsol": 2.84, "RPBE": 2.96, "optB86b-vdW": 2.94}, {"member": "RhSi", "note": "In its lowest form the guest has taken a host atom's site, and pushed that atom out.", "r²SCAN": 1.16, "PBEsol": 1.05, "RPBE": 1.11, "optB86b-vdW": 0.96}, {"member": "Pd₂Si", "r²SCAN": 2.58, "PBEsol": 2.65, "RPBE": 2.35, "optB86b-vdW": 2.5}, {"member": "TaSi₂", "note": "In its lowest form the guest has taken a host atom's site, and pushed that atom out.", "r²SCAN": 0.78, "PBEsol": 0.73, "RPBE": 0.66, "optB86b-vdW": 0.72}, {"member": "WSi₂", "note": "In its lowest form the guest has taken a host atom's site, and pushed that atom out. Its own record lists a doubt.", "r²SCAN": 2.2, "PBEsol": 2.27, "RPBE": 2.07, "optB86b-vdW": 2.13}, {"member": "IrSi", "note": "In its lowest form the guest has taken a host atom's site, and pushed that atom out.", "r²SCAN": 1.92, "PBEsol": 1.72, "RPBE": 1.93, "optB86b-vdW": 1.77}]}]}